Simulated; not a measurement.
{"formula": "KAs4O6At", "space_group": "P6/mmm", "property": "orbital make-up of the electronic states", "method": {"name": "r²SCAN+rVV10, with Löwdin's projections of the states", "program": "our DFT code", "known_error": "In our tests on 61 crystals, our DFT code and VASP agreed within 0.05 eV on a centre and 1 point on a share nine times in ten, but another choice of orbitals often changes a share by 10 to 60% of itself, and typically moves a centre by 0.1 eV, or by 0.3 for an early metal's d and 0.7 for a metal's p."}, "notes": ["Our DFT code projects the states on free atoms' orbitals, made orthogonal by Löwdin's method, and our own script averages over energy, so counts and shares are approximate.", "A shell's centre is the mean energy of the middle 80% of its filled states, over all its element's atoms, and its marks are the means around their 10% and 90% points. Its count includes its share of the bonds, so a formally empty shell has one too.", "What a shell has below the lowest energy that is counted, as in the 2s bands of N, O and F, is left out, so its count can be short.", "Energies are from the valence-band top, and states are counted down to −12 eV, or −17 for K 3p and As 4s. A shell may have gaps between its marks, so its centre is a mean and needn't be a level. Weight in a distant band can pull a mark far out, and the centre too.", "The shares of the highest filled and the lowest empty state are means over any states that are degenerate with them. Those within 0.3 eV can differ, since a flatter band nearby can outweigh that state.", "The rest of the states lies in shells that aren't named, such as most elements' outer s, or in no orbital, as between the atoms. Most metals' empty p shells aren't projected on, so their neighbours' counts and shares take in part of that weight.", "These states are calculated without spin–orbit coupling, which would split At 6p.", "The remaining notes are on the crystal's structure and ground state.", "Nearly all the compounds of At from which the hull is built are copies of like elements' compounds, so a missing competing phase is likelier than usual.", "Spin–orbit coupling, left out unless a result names it, is strong in At. In our r²SCAN tests it raised four astatides' formation energies by 0.2 eV per At atom, lowered KAtF₄'s by as much, and narrowed the astatides' gaps by up to 0.9 eV.", "The gap in r²SCAN+rVV10 is typically 20 to 30% too narrow, by our tests.", "With spin–orbit coupling a gap in r²SCAN+rVV10 is usually too narrow, so it needn't be nearer the real one than the gap without."], "structure": {"cell": {"a": 5.281, "c": 9.143}, "sites": [["K", "1a", 0, 0, 0], ["As", "4h", "1/3", "2/3", 0.2797], ["O", "6i", 0.5, 0, 0.173], ["At", "1b", 0, 0, 0.5]], "relaxed_in": "r²SCAN+rVV10", "starting_structure": "a guess, made by putting other elements into another crystal's structure, with its cell estimated from like compounds, by learned potentials and a fit to DFT's volumes"}, "values": {"filled_shells": {"K 3p": {"electrons_per_atom": 6.0, "centre_eV": -12.82, "lower_mark_eV": -12.9, "upper_mark_eV": -12.8}, "As 4s": {"electrons_per_atom": 1.4, "centre_eV": -8.25, "lower_mark_eV": -12.3, "upper_mark_eV": -1.5}, "As 4p": {"electrons_per_atom": 1.8, "centre_eV": -5.16, "lower_mark_eV": -7.4, "upper_mark_eV": -2.0}, "O 2p": {"electrons_per_atom": 4.8, "centre_eV": -4.55, "lower_mark_eV": -8.1, "upper_mark_eV": -2.3}, "At 6p": {"electrons_per_atom": 5.4, "centre_eV": -1.51, "lower_mark_eV": -3.2, "upper_mark_eV": -0.4}}, "shares_within_0.3_eV_of_the_valence_band_top_percent": {"At 6p": 56, "O 2p": 18, "As 4s": 16, "As 4p": 7, "the rest": 2}, "shares_within_0.3_eV_of_the_conduction_band_bottom_percent": {"As 4p": 57, "O 2p": 15, "As 4s": 5, "the rest": 22}, "shares_of_the_highest_filled_state_percent": {"At 6p": 55, "O 2p": 19, "As 4s": 18, "As 4p": 7, "the rest": 1}, "shares_of_the_lowest_empty_state_percent": {"As 4p": 54, "As 4s": 15, "O 2p": 3, "the rest": 28}}, "ground_state": {"method": "r²SCAN+rVV10", "program": "our DFT code", "energy_above_hull_meV_per_atom": 0, "magnetic_order": "none"}, "notes_on_the_results": {"notes": ["The highest energy at which K 3p holds most of the states is −12.72 eV, with no empty range between that and the next filled states."]}, "run_times": {"this_property": ["Our DFT code, r²SCAN+rVV10 single point with density of states (12 atoms, 108 k-points, 864-point k-mesh for the density of states): 13 s on 16 vCPUs (Intel Xeon)."]}}